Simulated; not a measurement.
{"formula": "ZrNb3O6", "space_group": "R-3", "property": "effective masses", "method": {"name": "r²SCAN without spin–orbit coupling or phonons, as the bare bands' conductivity masses, averaged over each edge's carriers at 300 K", "program": "The DFT code and BoltzTraP2 26.3.1", "known_error": "We have no test on bands as narrow as its electrons', whose masses depend strongly on the functional, and whose real carriers often hop as small polarons, while in our tests the holes' masses of nine semiconductors were 13% off HSE06's."}, "notes": ["A carrier's mass is the harmonic mean over directions.", "The distance to the next band is the least at one k-point, among the states within 0.1 eV of the edge.", "Coordinates of k are in the reciprocal axes of the conventional cell.", "The remaining notes are on the crystal's structure and ground state.", "The gap in r²SCAN is typically 20 to 30% too narrow, by our tests."], "values": {"electron_mass_mₑ": 4.3, "electron_masses_by_direction_mₑ": {"in the ab plane": 4.2, "along c": 4.5}, "electron_density_of_states_mass_mₑ": 9.1, "effective_density_of_conduction_states_at_300_K_per_cm3": 6.9e+20, "conduction_bottom_at": "zone-boundary point k = (0, 0.5, 1)", "distance_to_the_next_conduction_band_eV": 0.72, "hole_mass_mₑ": 2.6, "hole_masses_by_direction_mₑ": {"in the ab plane": 2.1, "along c": 5.0}, "hole_density_of_states_mass_mₑ": 2.9, "effective_density_of_valence_states_at_300_K_per_cm3": 1.2e+20, "valence_top_at": "Γ", "distance_to_the_next_valence_band_eV": 0.35}, "structure": {"cell": {"a": 8.179, "c": 14.56}, "sites": [["Zr", "6c", 0, 0, 0.2232], ["Nb", "18f", 0.0217, 0.2093, 0.4224], ["O", "18f", 0.0219, 0.2042, 0.6722], ["O", "18f", 0.0799, 0.503, 0.8302]], "relaxed_in": "r²SCAN", "starting_structure": "a guess, made by putting other elements into another crystal's structure, and relaxing or resizing it with learned potentials"}, "ground_state": {"method": "r²SCAN", "program": "dft", "energy_above_hull_meV_per_atom": 0, "magnetic_order": "none"}, "run_times": {"this_property": ["r²SCAN single point with band energies, 5 runs (20 atoms, 50 k-points): from 9 s (bands at 32 k-points) to 27 s (bands at 320 k-points) on 16 vCPUs, summing to 1.7 min.", "BoltzTraP2, band interpolation and Boltzmann transport (20 atoms, 4 bands, 390 irreducible k-points): 4 s on 4 vCPUs (Intel Xeon).", "Together these used 28 vCPU-minutes."]}}